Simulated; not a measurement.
{"formula": "Hf3Zr3NiSn2", "space_group": "P-62m", "property": "plasma frequency and Fermi velocity", "method": {"name": "r²SCAN", "program": "The DFT code and BoltzTraP2 26.3.1", "known_error": "In our tests on 28 metals, its plasma frequencies missed the measured ones by 13% in the median and were mostly too high, most of all in the magnets Fe and FeSn, at 1.7 and 2.6 times the measured."}, "notes": ["BoltzTraP2 interpolated the bands from 120 irreducible k-points. The sums over the Fermi surface are at 300 K, without spin–orbit coupling. The plasma frequency is Drude's, unscreened. All electrons are taken to have one mean free path λ, which isn't calculated. Correlations that make electrons heavier are left out."], "structure": {"cell": {"a": 7.861, "c": 3.551}, "sites": [["Hf", "3f", 0.2395, 0, 0], ["Zr", "3g", 0.6028, 0, 0.5], ["Ni", "1b", 0, 0, 0.5], ["Sn", "2c", "1/3", "2/3", 0]], "relaxed_in": "r²SCAN", "starting_structure": "a guess, made by putting other elements into another crystal's structure, and relaxing or resizing it with learned potentials"}, "values": {"plasma_frequency_eV": 3.76, "rms_fermi_velocity_1e5_m_per_s": 3.93, "resistivity_times_mean_free_path_1e-16_ohm_m2": 13.9, "lowest_plasma_frequency_eV": 2.0, "highest_plasma_frequency_eV": 5.86, "resistivity_times_mean_free_path_along_best_axis_1e-16_ohm_m2": 5.85, "resistivity_times_mean_free_path_along_worst_axis_1e-16_ohm_m2": 44.4}, "ground_state": {"method": "r²SCAN", "program": "dft", "energy_above_hull_meV_per_atom": 0, "magnetic_order": "none"}, "notes_on_the_results": {"notes": ["The plasma frequency is 2.00 eV in the ab plane and 5.86 along c, with a root mean square of 3.76. On their own k-mesh, these sums have 0.74 states per eV and atom at the Fermi level.", "The resistivity times λ is 44.4 × 10⁻¹⁶ Ω m² in the ab plane and 5.85 along c, with a harmonic mean of 13.9."]}, "run_times": {"this_property": ["r²SCAN single point with band energies (9 atoms, 275 k-points, bands at 49 k-points): 26 s on 4 vCPUs (AMD EPYC).", "r²SCAN single point with band energies, 2 runs (9 atoms, 275 k-points): 15 s (bands at 120 k-points) and 25 s (bands at 320 k-points) on 16 vCPUs (AMD EPYC).", "BoltzTraP2, band interpolation and Boltzmann transport, 2 runs (9 atoms, 10 bands): 3 s (120 irreducible k-points) and 4 s (49 irreducible k-points) on 4 vCPUs (AMD EPYC).", "Together these used 13 vCPU-minutes."]}}